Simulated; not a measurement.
{"formula": "Ba4BiSbO8", "space_group": "Cmmm", "property": "lattice thermal conductivity", "of": {"temperature_K": 300}, "method": {"name": "harmonic phonons by finite displacements in r²SCAN", "program": "Our DFT code for the forces and phonopy 4.13 for the interpolation, with our own scripts for the force constants and sums", "known_error": "In our tests of r²SCAN, 11 of 136 crystals with a measured structure had an imaginary mode, and in 7 crystals whose lowest mode was at 20i to 73i cm⁻¹, VASP's lay within 9 cm⁻¹ of it."}, "notes": ["The vibrations are calculated without spin–orbit coupling, which can shift them with such heavy atoms.", "The remaining notes are on the crystal's structure and ground state.", "With spin–orbit coupling a gap in r²SCAN is usually too narrow, so it needn't be nearer the real one than the gap without."], "caution": "Some of these results are doubtful; see the notes after them.", "values": {"conductivity_W_per_m_K": null}, "structure": {"cell": {"a": 6.031, "b": 13.495, "c": 6.089}, "sites": [["Ba", "4i", 0, 0.355, 0], ["Ba", "4j", 0, 0.1482, 0.5], ["Bi", "2a", 0, 0, 0], ["Sb", "2c", 0.5, 0, 0.5], ["O", "4i", 0, 0.1721, 0], ["O", "4j", 0, 0.3488, 0.5], ["O", "8o", 0.2647, 0, 0.2723]], "relaxed_in": "r²SCAN", "starting_structure": "a guess, made by putting other elements into another crystal's structure, and relaxing or resizing it with learned potentials"}, "ground_state": {"method": "r²SCAN", "program": "our DFT code", "energy_above_hull_meV_per_atom": 5, "magnetic_order": "none"}, "notes_on_the_results": {"notes": ["No conductivity was calculated, since the Boltzmann equation needs every phonon to be real.", "There are imaginary modes at 4 of the 6 wavevectors that were calculated. The lowest calculated mode is 84i cm⁻¹ at Γ. It has 77% of its kinetic energy on O and 23% on Ba, and moves the atoms mostly along c. O moves furthest. So the crystal would distort at 0 K, unless zero-point motion prevents it. Heat can make such a structure stable, which harmonic phonons can't show.", "The remaining notes are on the crystal's structure and ground state.", "Without spin–orbit coupling, a wide gap in r²SCAN of an oxide of Bi is typically within about 10% of the measured edge of absorption."]}, "run_times": {"this_property": ["Our DFT code, r²SCAN single point, 65 runs: from 10 s (14 atoms, 128 k-points) to 33 s (28 atoms, 64 k-points) on 16 vCPUs (AMD EPYC), summing to 23 min.", "Our DFT code, r²SCAN DFPT permittivity and Born charges with their ground state (14 atoms, 72 k-points, further k-points of its own for the field's response): 15 s on 16 vCPUs (AMD EPYC).", "phonopy, phonon spectrum and thermal properties from given force constants (14 atoms): 3 s on 4 vCPUs (AMD EPYC).", "phonopy, phonon density of states from given force constants (14 atoms): 2 s on 4 vCPUs (AMD EPYC).", "Together these used 6.2 vCPU-hours."]}}